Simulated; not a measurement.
{"property": "how strain changes a point defect's energies", "host": "rutile SnO2", "formula": "SnO2", "defect": "a vacancy of O paired with a vacancy of O", "symbol": "v_O–v_O", "method": "Plane-wave PAW DFT, in a supercell of 120 sites with one k-point away from Γ, Gaussian smearing of 0.01 eV and no symmetry, at 0 K and without vibrations, dispersion or spin–orbit coupling. Each charge starts from its own lowest site, structure and spin, which a search of many sites, rebonded shapes and random moves had found in r²SCAN and HSE06, without strain and with an older build. HSE06 relaxed the atoms to 0.005 eV/Å without strain, and to 0.01 at each strain of the series. DD-r²SCAN and r²SCAN each moved the atoms again, without strain. Each method has its own lattice and elastic constants, and its cutoff's middle is 510 eV in HSE06, 570 eV in DD-r²SCAN and 570 eV in r²SCAN. DD-r²SCAN is a dielectric-dependent global hybrid on r²SCAN, whose 24.3% of exact exchange is the inverse of r²SCAN's optical permittivity. G₀W₀ gives only the slope of the host's gap, on r²SCAN's orbitals and lattice and among 4×4×4 k-points, and warned that its gap or screening isn't converged. Each relaxed cell was searched for lower electronic states. A strained one starts from the unstrained structure and magnetic order, so another form may come lower under strain. Dipoles come from the stress less the perfect supercell's, averaged over the defect's own symmetry. Charged formation energies have Kumagai and Oba's correction, with r²SCAN's static permittivity and its slope in the strain. Their dipoles take the band edge's own slope, in place of the program's estimated offset.", "known_error": "Against measurements, and as a share of their mean size, HSE06 missed the volumes of 12 dopants in Si, Ge, GaAs and diamond by 20% on average, the pressure shifts of 16 levels in Si, Ge, GaAs and InP by 19%, and the traceless dipoles of 6 defects in Si and diamond by 26%, with every clear sign right. Most of those levels' shifts are largely the band's own. No other host was checked, and so no oxide or nitride.", "definitions": "Strain and stress are positive in tension. The conventional cell's a lies along x and its b in the plane of x and y, and tensors are listed as xx, yy, zz, yz, xz and xy. The elastic dipole is minus the formation energy's slope in the strain, with the atoms' chemical potentials fixed. The relaxation volume is that energy's slope in the pressure, where 1 Å³ is 6.24 meV/GPa. It's the crystal's change of volume at a fixed number of sites. An atom's listed neighbours are only its nearest, and may leave out bonds that are over about a tenth longer. So these volumes and the series leave out the new site that a vacancy's atom may take elsewhere, which its formation volume and enthalpy would include. A charged defect's values depend on where its electrons go, and have the Fermi level tied to the valence band's top unless they name the conduction band. Where a strain splits either edge, dipoles and slopes take its mean, while the series takes the highest valence state and the lowest conduction one. Under biaxial strain the crystal is a film on the named plane with a free face, and under uniaxial stress a bar along the named direction with free sides, both by linear elasticity. The values hold only for the printed form and its copies under the host's symmetry. Any form on an unlike site or along an unlike bond wasn't strained, though it can lie close in energy and have slopes of the other sign.", "notes": ["By the search it can also take the charge +4, at which it wasn't strained."], "host_crystal": {"space_group": "P4_2/mnm", "a_b_c_Å": {"HSE06": [4.755, 4.755, 3.188], "DD-r²SCAN": [4.721, 4.721, 3.172], "r²SCAN": [4.76, 4.76, 3.201]}, "volume_per_atom_Å3": {"HSE06": 12.01, "DD-r²SCAN": 11.78, "r²SCAN": 12.08}, "bulk_modulus_GPa": {"HSE06": 206, "DD-r²SCAN": 227, "r²SCAN": 203}, "elastic_constants_in_HSE06_GPa": {"C11": 259, "C12": 173, "C13": 155, "C33": 454, "C44": 101, "C66": 206}, "band_gap_eV": {"HSE06": 2.94, "DD-r²SCAN": 4.32, "r²SCAN": 1.78}, "gap_under_pressure_meV_per_GPa": {"HSE06": 55.0, "DD-r²SCAN": 53.7, "r²SCAN": 53.5, "G₀W₀": 69.0}, "dipole_to_add_per_unit_charge_for_the_conduction_band_in_HSE06_eV": [10.5, 10.5, 15.2, 0.0, 0.0, 0.0]}, "states": [{"charge": 2, "net_spin_μB": 0, "structure_in_HSE06": {"point_group_within_0.1_Å": "mmm", "in_words": "A site of O, which in the perfect crystal has 3 neighbours at a mean 2.06 Å, is empty, with 2 Sn at 2.05 Å and 1 Sn at 2.32 Å from its middle. A second has the same distances.", "nearest_atoms_Å": ["Sn 0.00 0.00 -1.58", "Sn 0.00 0.00 1.58", "Sn 2.56 2.56 0.00", "Sn -2.56 -2.56 0.00"]}, "elastic_dipole_eV": {"HSE06": [5.0, 5.0, -6.5, 0.0, 0.0, 6.6], "DD-r²SCAN": [4.7, 4.7, -7.5, 0.0, 0.0, 6.4], "r²SCAN": [4.4, 4.4, -5.5, 0.0, 0.0, 5.5]}, "relaxation_volume_Å3": {"HSE06": 2.4, "DD-r²SCAN": 1.8, "r²SCAN": 2.1}, "relaxation_volume_with_the_Fermi_level_at_the_conduction_band_Å3": {"HSE06": 20.0, "DD-r²SCAN": 19.0, "r²SCAN": 19.2}, "slopes_of_the_formation_energy": {"meV_per_%_of_biaxial_strain": {"(0 0 1)": {"HSE06": -145, "DD-r²SCAN": -147, "r²SCAN": -127}}, "meV_per_%_of_strain_under_uniaxial_stress": {"[1 0 0]": {"HSE06": -30, "DD-r²SCAN": -29, "r²SCAN": -25}}}}], "agreement_of_the_methods": "Each of the defect's volumes and slopes has 3 methods. Of the 4 that aren't close to zero, they agree on every sign, and their range is a median 15% of the largest size. With r²SCAN in a supercell of 288 sites with its own shape and k-point, the relaxation volume of the charge +2 is 1.9 Å³ against 2.1, which differs by 1% of the host's volume per atom. Its dipole's components change by up to 0.8 eV and its principal values by 0.8, of at most 9.9.", "series_in_HSE06": {"hydrostatic_pressure": {"volume_change_%": [-1.5, 0.0, 1.5], "pressure_GPa": [3.22, 0.0, -2.96], "band_gap_eV": [3.117, 2.944, 2.778], "charge_+2": {"change_in_formation_energy_meV": [34, 0, -56], "the_same_at_the_conduction_band_meV": [380, 0, -388], "mean_distance_from_an_empty_site_of_O_to_its_neighbours_Å": [2.117, 2.138, 2.159]}}, "biaxial_strain_on_(0 0 1)": {"strain_%": [-2.0, -1.0, 0.0, 1.0, 2.0], "stress_GPa": [-6.99, -3.38, 0.0, 3.14, 6.02], "volume_change_per_unit_strain": 1.32, "band_gap_eV": [3.184, 3.058, 2.944, 2.844, 2.76], "rise_of_the_valence_top_beyond_its_mean_slope_meV": [-8, -2, 0, -2, -9], "charge_+2": {"change_in_formation_energy_meV": [227, 132, 0, -164, -358], "the_same_at_the_conduction_band_meV": [706, 360, 0, -365, -726], "mean_distance_from_an_empty_site_of_O_to_its_neighbours_Å": [2.107, 2.123, 2.138, 2.154, 2.167]}}, "uniaxial_stress_along_[1 0 0]": {"strain_%": [-1.0, 0.0, 1.0], "stress_GPa": [-1.34, 0.0, 1.36], "volume_change_per_unit_strain": 0.27, "band_gap_eV": [2.968, 2.944, 2.923], "charge_+2": {"change_in_formation_energy_meV": [21, 0, -40], "the_same_at_the_conduction_band_meV": [69, 0, -82], "mean_distance_from_an_empty_site_of_O_to_its_neighbours_Å": [2.135, 2.138, 2.142]}}}, "run_times": ["HSE06 relaxation and search for lower states of the perfect supercell, in the DFT code (120 atoms): 27 s on one H200.", "HSE06 relaxation and search for lower states, in the DFT code (118 atoms): 25 s on one H200.", "HSE06 relaxations and searches for lower states under strain of the perfect supercell, in the DFT code, 2 runs (120 atoms): 42 to 43 s each on one H200.", "HSE06 relaxations and searches for lower states under strain of the perfect supercell, in the DFT code (120 atoms): 67 s on one H100.", "HSE06 relaxations and searches for lower states under strain, in the DFT code (118 atoms): 146 s on one H200.", "DD-r²SCAN relaxation and search for lower states of the perfect supercell, in the DFT code (120 atoms): 31 s on one H200.", "DD-r²SCAN relaxation and search for lower states, in the DFT code (118 atoms): 37 s on one H200.", "r²SCAN relaxation and search for lower states of the perfect supercell, in the DFT code (120 atoms): 69 s on 8 vCPUs (AMD EPYC).", "r²SCAN relaxation and search for lower states, in the DFT code (118 atoms): 120 s on 8 vCPUs (AMD EPYC).", "r²SCAN relaxation and search for lower states of the perfect supercell, in the DFT code (288 atoms): 139 s on 32 vCPUs (AMD EPYC).", "r²SCAN relaxation and search for lower states, in the DFT code (286 atoms): 260 s on 32 vCPUs (AMD EPYC)."]}